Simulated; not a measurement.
{"material": "P2₁3 CoSi(100) on P4₂/mmc PtS(101)", "family": "metals on semiconductors and insulators", "design": {"substrate": "PtS", "film": "CoSi", "fit": 1}, "method": "One abrupt interface between two stoichiometric slabs in vacuum, at 0 K, with the film strained to the substrate. Indices are on the axes of each space group's standard setting. Each crystal was relaxed beforehand in r²SCAN+rVV10 in VASP. The learned potential PET-MAD ranked its faces and endings, and with D3 chose the arrangement, and but for magnetic metals and some other magnets set the film's thinning and inner displacements and each slab's far face, which DFT holds as they are. r²SCAN+rVV10 in our DFT code (PAW, 480 eV, dipole correction) relaxed up to 6 Å on each side of the interface, and the same atoms of each slab alone, for up to three pairs of endings. The values are those of the pair with the highest work of separation less the cost of its two cuts, which is the potential's less what the bare slabs gain in DFT. Band edges are those of the unstrained bulk crystals in HSE06, plus any spin–orbit shift from r²SCAN in VASP, lined up by the atoms' potentials in each slab's middle, and followed to the interface along any field there.", "check_against_measurements": {"summary": "The barriers were compared with published measurements on 249 pairs, whatever face was measured and with a pair's two barriers related by its measured gap, and were 0.45 eV off for electrons and 0.53 for holes (root mean square), with the largest misses on wide gaps. Their differences between two substrates under one metal beat predicting none, though for electrons only narrowly without the gaps of over 5 eV, but those between two metals on one substrate didn't: they were 0.44 eV off against 0.38, though 70% of those measured at 0.2 eV or more had the right sign. The works were compared with those of 62 pairs, mostly from liquid drops on ceramics or glass and then raised by 28% (the median by which the solid metals' calculated surface energies exceed their liquids' measured surface tensions), and were 0.76 J/m² too high on average, most of all on nitrides, SiC and diamond, and their differences were worse than predicting none (1.04 against 0.54 J/m²). The dipole is unchecked. Where two metals' barriers were calculated to differ by 0.65 eV or more, the measured difference was typically a third of that, so a ranking of metals is the calculation's, and may not hold in real contacts. The 25 electron barriers that were calculated at 0.6 eV or less, with 1.5 eV or more for holes, were 0.5 eV too low on average. About a fifth of the library was added after this comparison: most of its magnets, ordered alloys and semimetals, every crystal of over 24 atoms, and those with Pr, Nd or a noble gas. Eleven electron barriers with those metals, seven of them Cr's, were then 0.77 eV off, or 0.43 without Cr on BN, which was 2.2 eV too low. Three more were stopped unfinished.", "properties": {"electron barrier": {"bar": "missed, with an error in a change of substrate of 0.63 eV, against a bar of 0.40 and 1.31 for predicting no change", "least_change_taken_as_resolved": "0.65 eV"}, "hole barrier": {"bar": "missed, with an error in a change of substrate of 0.80 eV, against a bar of 0.40 and 1.71 for predicting no change", "least_change_taken_as_resolved": "0.8 eV"}}, "failed": {"a barrier's change between two metals on one substrate": "an error of 0.44 eV, against a bar of 0.40 and 0.38 for predicting no change", "work of separation": "an error in a change of 1.04 J/m², against a bar of 0.45 and 0.54 for predicting no change"}}, "known_limit": "Against measurements of liquid metals on crystals with a gap, this method's works of separation did worse than predicting no change. They are those of ideal, clean faces, and can be many times the measured ones, above all on diamond, SiC and nitrides.", "warnings": ["Nothing tests how far the two crystals would react in time, or whether this interface could be grown. Other faces, endings or oxygen contents can give very different values."], "substrate": {"formula": "PtS", "space_group": "P4_2/mmc", "lattice_lengths_A": [3.476, 3.476, 6.121], "face": "(101)", "cells_in_the_ending": 1, "outer_planes_before_relaxing": "S, Pt₂ at 0.8 Å, S at 1.5 Å", "on_the_relaxed_bare_face": "each element's outermost atom lies at a depth of 0.0 Å for S and 0.8 Å for Pt", "hse06_gap_eV": 1.57, "r2scan_rvv10_gap_without_spin_orbit_coupling_eV": 0.8, "spin_orbit_coupling_included": true, "bare_ionisation_energy_eV": 6.04, "bare_electron_affinity_eV": 4.47}, "film": {"formula": "CoSi", "space_group": "P2_13", "lattice_lengths_A": [4.376, 4.376, 4.376], "face": "(100)", "cells_in_the_ending": 1, "outer_planes_before_relaxing": "CoSi, CoSi at 0.9 Å, CoSi at 2.2 Å", "on_the_relaxed_bare_face": "each element's outermost atom lies at a depth of 0.0 Å for Si and 0.0 Å for Co", "note": "The lattice lengths are the unstrained crystal's, and the bare levels the strained film's.", "bare_work_function_eV": 4.59}, "fit": "5 cells of CoSi(100) on 4 of PtS(101), with [02-1] along [1-2-1], in 97.9 Å² and 248 atoms; the film is strained by +1.7% and +0.5% in the plane and −0.6% along its normal", "values": {"electron_barrier_eV": 0.75, "hole_barrier_eV": 0.82, "work_of_separation_J_per_m2": 1.83, "shortest_distance_across_A": 2.09, "interface_dipole_eV": -0.63}, "standard_errors": {}, "definitions": {"electron_barrier_eV": "The substrate's conduction edge less the Fermi level.", "hole_barrier_eV": "The Fermi level less the substrate's valence edge.", "work_of_separation_J_per_m2": "The energy to part the interface into two relaxed slabs, with the film still strained.", "shortest_distance_across_A": "The shortest distance between an atom of the substrate and one of the film.", "interface_dipole_eV": "How far joining raises the film's levels against the substrate's, from where a common vacuum level puts them."}, "search": ["the learned potential PET-MAD, with D3's dispersion, relaxed 32 placings, and has a work of separation of 2.23 J/m² for this one", "PtS ends, before relaxing and in one cell of its face, in S, Pt₂ at 0.8 Å, S at 1.5 Å", "CoSi ends, before relaxing and in one cell of its face, in CoSi, CoSi at 0.9 Å, CoSi at 2.2 Å", "CoSi is chiral, and the search may have laid it in either hand"], "other_endings": [], "bonding": "shortest distance across 2.09 Å (Co–S, the film's atom first); contacts within 1.17 times their covalent radii and 0.7 Å of both atoms' shortest: Co–S 4.1 per nm² at 2.09–2.45 Å, Si–Pt 5.1 per nm² at 2.34–2.61 Å, Si–S 2.0 per nm² at 2.35–2.40 Å, Co–Pt 5.1 per nm² at 2.58–2.97 Å", "structure": {"cell_A": [[6.953, 7.04, 0.0], [-6.953, 7.04, 0.0], [0.0, 0.0, 50.4]], "symbols": "S Pt Pt S S Pt Pt S S Pt Pt S S Pt Pt S S Pt Pt S S Pt Pt S S Pt Pt S S Pt Pt S S Pt Pt S S Pt Pt S S Pt Pt S S Pt Pt S S Pt Pt S S Pt Pt S S Pt Pt S S Pt Pt S S Pt Pt S S Pt Pt S S Pt Pt S S Pt Pt S S Pt Pt S S Pt Pt S S Pt Pt S S Pt Pt S S Pt Pt S S Pt Pt S S Pt Pt S S Pt Pt S S Pt Pt S S Pt Pt S S Pt Pt S S Pt Pt S Co Si Si Co Co Si Si Co Co Si Si Co Co Si Si Co Co Si Si Co Co Si Si Co Co Si Si Co Co Si Si Co Co Si Si Co Co Si Si Co Co Si Si Co Co Si Si Co Co Si Si Co Co Si Si Co Co Si Si Co Co Si Si Co Co Si Si Co Co Si Si Co Co Si Si Co Co Si Si Co Co Si Si Co Co Si Si Co Co Si Si Co Co Si Si Co Co Si Si Co Co Si Si Co Co Si Si Co Co Si Si Co Co Si Si Co Co Si Si Co", "substrate_atoms": 128, "positions_from_the_learned_potential_A": [[-3.48, 10.49, 7.31], [-1.74, 9.18, 8.1], [3.48, 5.55, 8.12], [-3.48, 7.8, 8.76], [3.48, 5.12, 10.32], [-1.74, 10.82, 11.03], [-3.48, 7.31, 11.04], [-3.47, 9.49, 11.8], [3.48, 6.83, 13.3], [5.21, 5.5, 14.06], [-3.48, 9.01, 14.06], [3.48, 4.16, 14.81], [-3.48, 8.54, 16.32], [-1.74, 7.21, 17.08], [3.48, 3.69, 17.08], [3.48, 5.88, 17.84], [-3.48, 10.26, 19.35], [-1.74, 8.93, 20.1], [3.48, 5.41, 20.1], [-3.48, 7.6, 20.86], [3.48, 4.94, 22.37], [-1.74, 10.65, 23.13], [-3.48, 7.13, 23.13], [-3.48, 9.31, 23.88], [3.48, 6.63, 25.39], [5.22, 5.32, 26.21], [-3.42, 8.85, 26.13], [3.47, 3.98, 26.94], [-3.38, 8.32, 28.36], [-1.69, 6.88, 29.04], [-3.34, 10.45, 29.25], [3.66, 5.57, 29.91], [-0.0, 3.45, 7.31], [1.74, 2.14, 8.1], [0.0, 5.55, 8.12], [0.0, 0.76, 8.76], [0.0, 5.12, 10.32], [1.74, 3.78, 11.03], [0.0, 0.27, 11.04], [0.0, 2.45, 11.8], [-0.0, 6.83, 13.3], [1.74, 5.5, 14.06], [-0.0, 1.98, 14.06], [0.0, 4.16, 14.81], [-0.0, 1.5, 16.32], [-5.21, 7.21, 17.08], [-0.0, 3.69, 17.08], [0.0, 5.88, 17.84], [0.0, 3.22, 19.35], [1.74, 1.89, 20.1], [0.0, 5.41, 20.1], [0.0, 0.56, 20.86], [-0.0, 4.94, 22.37], [1.74, 3.61, 23.13], [0.0, 0.09, 23.13], [-0.0, 2.28, 23.88], [0.01, 6.67, 25.41], [1.74, 5.33, 26.2], [-0.02, 1.81, 26.1], [0.01, 3.98, 26.94], [0.06, 1.27, 28.28], [-5.15, 6.92, 28.82], [0.26, 3.33, 29.23], [0.09, 5.51, 29.77], [-0.0, 10.49, 7.31], [1.74, 9.18, 8.1], [0.0, 12.59, 8.12], [0.0, 7.8, 8.76], [0.0, 12.16, 10.32], [1.74, 10.82, 11.03], [0.0, 7.31, 11.04], [0.0, 9.49, 11.8], [-0.0, 13.87, 13.3], [-5.21, 5.5, 14.06], [0.0, 9.01, 14.06], [-0.0, 11.2, 14.81], [-0.0, 8.54, 16.32], [1.74, 7.21, 17.08], [-0.0, 10.73, 17.08], [-0.0, 12.92, 17.84], [-0.0, 10.26, 19.35], [1.74, 8.93, 20.1], [-0.0, 12.45, 20.1], [-0.0, 7.6, 20.86], [-0.0, 11.98, 22.37], [1.74, 10.65, 23.13], [0.0, 7.13, 23.13], [-0.0, 9.31, 23.88], [-0.01, 13.68, 25.39], [-5.21, 5.33, 26.17], [0.02, 8.86, 26.19], [0.01, 11.03, 26.99], [0.02, 8.35, 28.47], [1.8, 6.96, 29.14], [-0.22, 10.51, 29.39], [0.02, 12.82, 29.68], [3.48, 10.49, 7.31], [-1.74, 2.14, 8.1], [-3.47, 5.55, 8.12], [3.48, 7.8, 8.76], [-3.47, 5.12, 10.32], [-1.74, 3.78, 11.03], [3.48, 7.31, 11.04], [3.48, 9.49, 11.8], [-3.48, 6.83, 13.3], [-1.74, 5.5, 14.06], [3.48, 9.01, 14.06], [-3.48, 4.16, 14.81], [3.48, 8.54, 16.32], [5.21, 7.21, 17.08], [-3.48, 3.69, 17.08], [-3.48, 5.88, 17.84], [3.48, 10.26, 19.35], [-1.74, 1.89, 20.1], [-3.48, 5.41, 20.1], [3.48, 7.6, 20.86], [-3.48, 4.94, 22.37], [-1.74, 3.61, 23.13], [3.48, 7.13, 23.13], [3.48, 9.31, 23.88], [-3.46, 6.65, 25.39], [-1.73, 5.34, 26.21], [3.46, 8.82, 26.12], [-3.48, 3.97, 26.84], [3.47, 8.31, 28.36], [5.24, 7.02, 28.98], [3.37, 10.42, 29.15], [-3.5, 5.58, 29.63], [-0.32, 8.36, 43.03], [-0.26, 5.98, 43.09], [1.78, 7.71, 42.46], [-2.3, 6.69, 42.23], [0.12, 6.85, 40.96], [-1.43, 4.98, 40.97], [-2.04, 7.55, 40.16], [0.61, 4.35, 40.09], [-0.37, 8.39, 38.84], [-0.21, 6.05, 38.8], [1.79, 7.72, 38.0], [-2.26, 6.68, 37.94], [0.13, 6.87, 36.68], [-1.42, 4.98, 36.64], [-2.04, 7.55, 35.84], [0.63, 4.36, 35.77], [-0.38, 8.39, 34.56], [-0.21, 6.05, 34.48], [1.8, 7.76, 33.65], [-2.25, 6.73, 33.68], [0.08, 6.93, 32.45], [-1.47, 4.96, 32.34], [-2.02, 7.65, 31.45], [0.6, 4.5, 31.57], [3.85, 6.95, 43.03], [3.91, 4.57, 43.09], [5.95, 6.3, 42.46], [1.88, 5.28, 42.23], [4.29, 5.44, 40.96], [2.74, 3.57, 40.97], [2.14, 6.14, 40.16], [-2.17, 9.98, 40.09], [3.8, 6.98, 38.84], [3.96, 4.64, 38.8], [5.96, 6.31, 38.0], [1.91, 5.27, 37.94], [4.3, 5.46, 36.68], [2.75, 3.58, 36.64], [2.14, 6.13, 35.81], [-2.17, 9.99, 35.77], [3.82, 6.96, 34.51], [3.97, 4.63, 34.42], [5.96, 6.3, 33.63], [1.95, 5.27, 33.6], [4.26, 5.48, 32.24], [2.7, 3.53, 32.09], [2.13, 6.31, 31.58], [-2.12, 9.97, 31.48], [-1.71, 4.14, 43.03], [-1.65, 1.76, 43.09], [0.39, 3.48, 42.46], [3.27, 9.51, 42.23], [-1.27, 2.63, 40.96], [4.13, 7.8, 40.97], [3.53, 10.36, 40.16], [6.18, 7.17, 40.09], [-1.76, 4.16, 38.84], [-1.6, 1.82, 38.8], [0.4, 3.49, 38.0], [3.3, 9.49, 37.94], [-1.26, 2.64, 36.68], [4.14, 7.8, 36.64], [3.53, 10.35, 35.84], [6.18, 7.16, 35.77], [-1.74, 4.15, 34.57], [-1.59, 1.81, 34.47], [0.42, 3.49, 33.65], [3.32, 9.5, 33.65], [-1.27, 2.64, 32.41], [4.2, 7.86, 32.19], [3.59, 10.44, 31.51], [6.32, 7.06, 31.48], [2.46, 2.73, 43.03], [-4.44, 7.39, 43.09], [-2.39, 9.11, 42.46], [0.48, 1.06, 42.23], [-4.05, 8.26, 40.96], [-5.6, 6.39, 40.97], [0.74, 1.92, 40.16], [-3.56, 5.76, 40.09], [2.41, 2.76, 38.84], [-4.39, 7.45, 38.8], [-2.38, 9.13, 38.0], [0.52, 1.04, 37.94], [-4.05, 8.27, 36.68], [-5.59, 6.39, 36.64], [0.74, 1.9, 35.82], [-3.55, 5.77, 35.8], [2.41, 2.76, 34.53], [-4.38, 7.46, 34.47], [-2.38, 9.13, 33.63], [0.52, 1.06, 33.62], [-4.1, 8.31, 32.37], [-5.55, 6.4, 32.31], [0.71, 2.05, 31.36], [-3.46, 5.82, 31.7], [1.07, 12.59, 43.03], [1.13, 10.2, 43.09], [-3.79, 4.89, 42.46], [-0.91, 10.92, 42.23], [1.51, 11.08, 40.96], [-0.04, 9.21, 40.97], [-0.65, 11.77, 40.16], [2.0, 8.58, 40.09], [1.02, 12.61, 38.84], [1.18, 10.27, 38.8], [-3.77, 4.9, 38.0], [-0.87, 10.9, 37.94], [1.52, 11.09, 36.68], [-0.03, 9.21, 36.64], [-0.66, 11.76, 35.83], [2.02, 8.56, 35.79], [1.0, 12.61, 34.56], [1.17, 10.25, 34.49], [-3.77, 4.88, 33.73], [-0.86, 10.87, 33.66], [1.51, 11.08, 32.45], [-0.03, 9.22, 32.07], [-0.57, 11.69, 31.6], [2.09, 8.58, 31.51]], "relaxed_positions_A": [[-3.48, 10.49, 7.31], [-1.74, 9.18, 8.1], [3.48, 5.55, 8.12], [-3.48, 7.8, 8.76], [3.48, 5.12, 10.32], [-1.74, 10.82, 11.03], [-3.48, 7.31, 11.04], [-3.47, 9.49, 11.8], [3.48, 6.83, 13.3], [5.21, 5.5, 14.06], [-3.48, 9.01, 14.06], [3.48, 4.16, 14.81], [-3.48, 8.54, 16.32], [-1.74, 7.21, 17.08], [3.48, 3.69, 17.08], [3.48, 5.88, 17.84], [-3.48, 10.26, 19.35], [-1.74, 8.93, 20.1], [3.48, 5.41, 20.1], [-3.48, 7.6, 20.86], [3.48, 4.94, 22.37], [-1.74, 10.65, 23.13], [-3.48, 7.13, 23.13], [-3.48, 9.31, 23.88], [3.48, 6.63, 25.39], [5.23, 5.32, 26.19], [-3.4, 8.85, 26.15], [3.49, 3.99, 26.94], [-3.37, 8.33, 28.38], [-1.67, 6.88, 29.06], [-3.35, 10.47, 29.29], [3.65, 5.58, 29.92], [-0.0, 3.45, 7.31], [1.74, 2.14, 8.1], [0.0, 5.55, 8.12], [0.0, 0.76, 8.76], [0.0, 5.12, 10.32], [1.74, 3.78, 11.03], [0.0, 0.27, 11.04], [0.0, 2.45, 11.8], [0.0, 6.83, 13.3], [1.74, 5.5, 14.06], [0.0, 1.98, 14.06], [0.0, 4.16, 14.81], [0.0, 1.5, 16.32], [-5.21, 7.21, 17.08], [0.0, 3.69, 17.08], [0.0, 5.88, 17.84], [0.0, 3.22, 19.35], [1.74, 1.89, 20.1], [0.0, 5.41, 20.1], [0.0, 0.56, 20.86], [0.0, 4.94, 22.37], [1.74, 3.61, 23.13], [0.0, 0.09, 23.13], [0.0, 2.28, 23.88], [0.02, 6.67, 25.42], [1.75, 5.31, 26.15], [-0.0, 1.82, 26.12], [0.02, 3.99, 26.95], [0.08, 1.28, 28.29], [-5.13, 6.91, 28.83], [0.29, 3.33, 29.27], [0.13, 5.53, 29.81], [-0.0, 10.49, 7.31], [1.74, 9.18, 8.1], [0.0, 12.59, 8.12], [0.0, 7.8, 8.76], [0.0, 12.16, 10.32], [1.74, 10.82, 11.03], [0.0, 7.31, 11.04], [0.0, 9.49, 11.8], [0.0, 13.87, 13.3], [-5.21, 5.5, 14.06], [0.0, 9.01, 14.06], [0.0, 11.2, 14.81], [0.0, 8.54, 16.32], [1.74, 7.21, 17.08], [0.0, 10.73, 17.08], [0.0, 12.92, 17.84], [0.0, 10.26, 19.35], [1.74, 8.93, 20.1], [0.0, 12.45, 20.1], [0.0, 7.6, 20.86], [0.0, 11.98, 22.37], [1.74, 10.65, 23.13], [0.0, 7.13, 23.13], [0.0, 9.31, 23.88], [-0.0, 13.7, 25.39], [-5.2, 5.33, 26.12], [0.02, 8.87, 26.2], [0.03, 11.05, 26.96], [0.03, 8.4, 28.49], [1.8, 6.98, 29.14], [-0.23, 10.61, 29.4], [0.02, 12.86, 29.72], [3.48, 10.49, 7.31], [-1.74, 2.14, 8.1], [-3.47, 5.55, 8.12], [3.48, 7.8, 8.76], [-3.47, 5.12, 10.32], [-1.74, 3.78, 11.03], [3.48, 7.31, 11.04], [3.48, 9.49, 11.8], [-3.48, 6.83, 13.3], [-1.74, 5.5, 14.06], [3.48, 9.01, 14.06], [-3.48, 4.16, 14.81], [3.48, 8.54, 16.32], [5.21, 7.21, 17.08], [-3.48, 3.69, 17.08], [-3.48, 5.88, 17.84], [3.48, 10.26, 19.35], [-1.74, 1.89, 20.1], [-3.48, 5.41, 20.1], [3.48, 7.6, 20.86], [-3.48, 4.94, 22.37], [-1.74, 3.61, 23.13], [3.48, 7.13, 23.13], [3.48, 9.31, 23.88], [-3.45, 6.66, 25.38], [-1.72, 5.33, 26.16], [3.46, 8.83, 26.12], [-3.48, 3.98, 26.83], [3.48, 8.35, 28.37], [5.24, 7.02, 28.97], [3.49, 10.47, 29.18], [-3.47, 5.6, 29.67], [-0.34, 8.32, 43.1], [-0.28, 5.94, 43.17], [1.76, 7.67, 42.54], [-2.32, 6.65, 42.31], [0.1, 6.81, 41.04], [-1.45, 4.94, 41.05], [-2.06, 7.51, 40.24], [0.59, 4.31, 40.16], [-0.39, 8.35, 38.92], [-0.23, 6.01, 38.88], [1.77, 7.68, 38.07], [-2.28, 6.63, 38.02], [0.11, 6.83, 36.76], [-1.44, 4.94, 36.71], [-2.06, 7.51, 35.92], [0.62, 4.31, 35.85], [-0.39, 8.33, 34.61], [-0.22, 6.0, 34.55], [1.78, 7.7, 33.75], [-2.26, 6.71, 33.73], [0.05, 6.87, 32.49], [-1.5, 4.91, 32.39], [-2.02, 7.63, 31.51], [0.6, 4.46, 31.58], [3.83, 6.91, 43.1], [3.89, 4.53, 43.17], [5.93, 6.26, 42.54], [1.86, 5.24, 42.31], [4.27, 5.4, 41.04], [2.72, 3.53, 41.05], [2.12, 6.1, 40.24], [-2.19, 9.94, 40.16], [3.78, 6.94, 38.92], [3.94, 4.6, 38.88], [5.94, 6.27, 38.07], [1.89, 5.23, 38.02], [4.28, 5.42, 36.76], [2.73, 3.54, 36.71], [2.13, 6.08, 35.89], [-2.18, 9.95, 35.84], [3.8, 6.92, 34.56], [3.95, 4.59, 34.48], [5.95, 6.27, 33.69], [1.93, 5.24, 33.64], [4.3, 5.46, 32.28], [2.71, 3.51, 32.13], [2.13, 6.29, 31.64], [-2.14, 9.94, 31.51], [-1.73, 4.1, 43.1], [-1.67, 1.72, 43.17], [0.37, 3.44, 42.54], [3.25, 9.47, 42.31], [-1.29, 2.59, 41.04], [4.11, 7.76, 41.05], [3.51, 10.32, 40.24], [6.16, 7.13, 40.16], [-1.78, 4.12, 38.92], [-1.62, 1.78, 38.88], [0.38, 3.45, 38.07], [3.29, 9.45, 38.02], [-1.28, 2.6, 36.76], [4.12, 7.76, 36.71], [3.51, 10.31, 35.91], [6.17, 7.12, 35.84], [-1.77, 4.11, 34.62], [-1.61, 1.77, 34.53], [0.41, 3.45, 33.7], [3.31, 9.48, 33.7], [-1.28, 2.63, 32.46], [4.2, 7.82, 32.28], [3.56, 10.37, 31.52], [6.32, 7.06, 31.5], [2.44, 2.69, 43.1], [-4.45, 7.35, 43.17], [-2.41, 9.07, 42.54], [0.47, 1.02, 42.31], [-4.07, 8.22, 41.04], [-5.62, 6.35, 41.05], [0.73, 1.87, 40.24], [-3.58, 5.72, 40.16], [2.39, 2.71, 38.92], [-4.4, 7.41, 38.88], [-2.4, 9.09, 38.07], [0.5, 1.0, 38.02], [-4.06, 8.23, 36.76], [-5.61, 6.35, 36.71], [0.73, 1.86, 35.89], [-3.56, 5.73, 35.87], [2.4, 2.72, 34.58], [-4.4, 7.43, 34.53], [-2.4, 9.11, 33.69], [0.51, 1.03, 33.67], [-4.12, 8.28, 32.43], [-5.56, 6.36, 32.36], [0.7, 2.02, 31.42], [-3.47, 5.84, 31.75], [1.05, 12.54, 43.1], [1.11, 10.16, 43.17], [-3.8, 4.85, 42.54], [-0.92, 10.88, 42.31], [1.49, 11.03, 41.04], [-0.06, 9.17, 41.05], [-0.66, 11.73, 40.24], [1.98, 8.53, 40.16], [1.0, 12.57, 38.92], [1.16, 10.23, 38.88], [-3.79, 4.86, 38.07], [-0.89, 10.86, 38.02], [1.5, 11.05, 36.76], [-0.05, 9.17, 36.71], [-0.67, 11.72, 35.9], [2.0, 8.52, 35.86], [0.99, 12.58, 34.61], [1.16, 10.21, 34.56], [-3.77, 4.86, 33.78], [-0.88, 10.84, 33.7], [1.51, 11.05, 32.51], [-0.05, 9.16, 32.2], [-0.56, 11.63, 31.63], [2.07, 8.53, 31.67]], "largest_force_eV_per_A": 0.038}, "run_times": ["structure search with the learned potential PET-MAD and D3 (248 atoms): 588 s on 16 vCPUs (AMD EPYC).", "r²SCAN+rVV10 potentials and edges of a bulk crystal in our DFT code (4 atoms): 8 s on 16 vCPUs (Intel Xeon).", "HSE06 band edges of a bulk crystal in our DFT code (4 atoms): 8 s on 16 vCPUs (Intel Xeon).", "r²SCAN+rVV10 relaxation of a slab in our DFT code, 3 runs (120 to 248 atoms): 105 to 1,753 s each on 16 vCPUs (AMD EPYC, Intel Xeon).", "r²SCAN+rVV10 single point of a slab in our DFT code (248 atoms): 490 s on 60 vCPUs (AMD EPYC).", "r²SCAN+rVV10 single point of a slab in our DFT code, 2 runs (120 to 128 atoms): 175 to 202 s each on 16 vCPUs (AMD EPYC)."]}